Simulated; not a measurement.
{"material": "P2₁/m TaSe₃(10-1) on I4/mmm Ba₂ZnN₂(101)", "family": "metals on semiconductors and insulators", "design": {"substrate": "Ba2ZnN2", "film": "TaSe3", "fit": 1}, "method": "One abrupt interface between two stoichiometric slabs in vacuum, at 0 K, with the film strained to the substrate. Indices are on the axes of each space group's standard setting. Each crystal was relaxed beforehand in r²SCAN+rVV10 in VASP. The learned potential PET-MAD ranked its faces and endings, and with D3 chose the arrangement, and but for magnetic metals and some other magnets set the film's thinning and inner displacements and each slab's far face, which DFT holds as they are. r²SCAN+rVV10 in our DFT code (PAW, 480 eV, dipole correction) relaxed up to 6 Å on each side of the interface, and the same atoms of each slab alone, for up to three pairs of endings. The values are those of the pair with the highest work of separation less the cost of its two cuts, which is the potential's less what the bare slabs gain in DFT. Band edges are those of the unstrained bulk crystals in HSE06, plus any spin–orbit shift from r²SCAN in VASP, lined up by the atoms' potentials in each slab's middle, and followed to the interface along any field there.", "check_against_measurements": {"summary": "The barriers were compared with published measurements on 249 pairs, whatever face was measured and with a pair's two barriers related by its measured gap, and were 0.45 eV off for electrons and 0.53 for holes (root mean square), with the largest misses on wide gaps. Their differences between two substrates under one metal beat predicting none, though for electrons only narrowly without the gaps of over 5 eV, but those between two metals on one substrate didn't: they were 0.44 eV off against 0.38, though 70% of those measured at 0.2 eV or more had the right sign. The works were compared with those of 62 pairs, mostly from liquid drops on ceramics or glass and then raised by 28% (the median by which the solid metals' calculated surface energies exceed their liquids' measured surface tensions), and were 0.76 J/m² too high on average, most of all on nitrides, SiC and diamond, and their differences were worse than predicting none (1.04 against 0.54 J/m²). The dipole is unchecked. Where two metals' barriers were calculated to differ by 0.65 eV or more, the measured difference was typically a third of that, so a ranking of metals is the calculation's, and may not hold in real contacts. The 25 electron barriers that were calculated at 0.6 eV or less, with 1.5 eV or more for holes, were 0.5 eV too low on average. About a fifth of the library was added after this comparison: most of its magnets, ordered alloys and semimetals, every crystal of over 24 atoms, and those with Pr, Nd or a noble gas. Eleven electron barriers with those metals, seven of them Cr's, were then 0.77 eV off, or 0.43 without Cr on BN, which was 2.2 eV too low. Three more were stopped unfinished.", "properties": {"electron barrier": {"bar": "missed, with an error in a change of substrate of 0.63 eV, against a bar of 0.40 and 1.31 for predicting no change", "least_change_taken_as_resolved": "0.65 eV"}, "hole barrier": {"bar": "missed, with an error in a change of substrate of 0.80 eV, against a bar of 0.40 and 1.71 for predicting no change", "least_change_taken_as_resolved": "0.8 eV"}}, "failed": {"a barrier's change between two metals on one substrate": "an error of 0.44 eV, against a bar of 0.40 and 0.38 for predicting no change", "work of separation": "an error in a change of 1.04 J/m², against a bar of 0.45 and 0.54 for predicting no change"}}, "known_limit": "Against measurements of liquid metals on crystals with a gap, this method's works of separation did worse than predicting no change. They are those of ideal, clean faces, and can be many times the measured ones, above all on diamond, SiC and nitrides. Our DFT code often warns that a k-mesh, which is shifted off Γ, lacks the crystal's symmetry. For 107 bulk crystals with that warning, the HSE06 gaps were within 0.1 eV of VASP's. Its effect on the slabs is untested.", "warnings": ["Nothing tests how far the two crystals would react in time, or whether this interface could be grown. Other faces, endings or oxygen contents can give very different values."], "caution": "Some of these results are doubtful; see the notes after them.", "substrate": {"formula": "Ba2ZnN2", "space_group": "I4/mmm", "lattice_lengths_A": [4.146, 4.146, 12.914], "face": "(101)", "cells_in_the_ending": 1, "outer_planes_before_relaxing": "Ba, N at 0.8 Å, Zn at 1.4 Å, N at 1.9 Å", "on_the_relaxed_bare_face": "each element's outermost atom lies at a depth of 0.0 Å for Ba, 1.1 Å for N and 1.2 Å for Zn", "hse06_gap_eV": 1.18, "r2scan_rvv10_gap_without_spin_orbit_coupling_eV": 0.67, "spin_orbit_coupling_included": true, "bare_ionisation_energy_eV": 1.94, "bare_electron_affinity_eV": 0.76}, "film": {"formula": "TaSe3", "space_group": "P2_1/m", "lattice_lengths_A": [9.876, 3.516, 10.539], "face": "(10-1)", "cells_in_the_ending": 1, "outer_planes_before_relaxing": "Se, Se at 0.4 Å, Se at 1.1 Å, Ta at 1.7 Å", "on_the_relaxed_bare_face": "each element's outermost atom lies at a depth of 0.0 Å for Se and 1.6 Å for Ta", "note": "The lattice lengths are the unstrained crystal's, and the bare levels the strained film's.", "bare_work_function_eV": 5.25}, "fit": "2 cells of TaSe₃(10-1) on 3 of Ba₂ZnN₂(101), with [010] along [1-1-1], in 84.3 Å² and 154 atoms; the film is strained by +0.9% and −2.6% in the plane and +0.7% along its normal", "values": {"electron_barrier_eV": 0.81, "hole_barrier_eV": 0.37, "work_of_separation_J_per_m2": 0.67, "shortest_distance_across_A": 3.28, "interface_dipole_eV": 3.68}, "standard_errors": {"electron_barrier_eV": 0.2, "hole_barrier_eV": 0.2, "interface_dipole_eV": 0.2}, "definitions": {"electron_barrier_eV": "The substrate's conduction edge less the Fermi level.", "hole_barrier_eV": "The Fermi level less the substrate's valence edge.", "work_of_separation_J_per_m2": "The energy to part the interface into two relaxed slabs, with the film still strained.", "shortest_distance_across_A": "The shortest distance between an atom of the substrate and one of the film.", "interface_dipole_eV": "How far joining raises the film's levels against the substrate's, from where a common vacuum level puts them.", "standard_errors": "Rough allowances for tied endings, a field in a slab, charge in r²SCAN's bands or a semimetal's gap on the k-mesh. They aren't statistical, and leave out the method's own error."}, "search": ["the learned potential PET-MAD, with D3's dispersion, relaxed 32 placings, and has a work of separation of 0.67 J/m² for this one", "Ba₂ZnN₂ ends, before relaxing and in one cell of its face, in Ba, N at 0.8 Å, Zn at 1.4 Å, N at 1.9 Å", "TaSe₃ ends, before relaxing and in one cell of its face, in Se, Se at 0.4 Å, Se at 1.1 Å, Ta at 1.7 Å"], "other_endings": [], "bonding": "shortest distance across 3.28 Å (Se–Ba, the film's atom first); contacts within 1.17 times their covalent radii and 0.7 Å of both atoms' shortest: Se–Ba 8.3 per nm² at 3.28–3.92 Å", "structure": {"cell_A": [[2.073, 6.782, 0.0], [-10.364, 6.782, 0.0], [0.0, 0.0, 53.76]], "symbols": "Ba N Zn N Ba Ba N Zn N Ba Ba N Zn N Ba Ba N Zn N Ba Ba N Zn N Ba Ba N Zn N Ba Ba N Zn N Ba Ba N Zn N Ba Ba N Zn N Ba Ba N Zn N Ba Ba N Zn N Ba Ba N Zn N Ba Ba N Zn N Ba Ba N Zn N Ba Ba N Zn N Ba Ba N Zn N Ba Ba N Zn N Ba Ba N Zn N Ba Se Se Se Ta Se Se Ta Se Se Ta Se Se Ta Se Se Se Se Se Se Ta Se Se Ta Se Se Ta Se Se Ta Se Se Se Se Se Se Ta Se Se Ta Se Se Ta Se Se Ta Se Se Se Se Se Se Ta Se Se Ta Se Se Ta Se Se Ta Se Se Se", "substrate_atoms": 90, "positions_from_the_learned_potential_A": [[-6.22, 9.27, 7.05], [-6.22, 11.5, 8.21], [-8.29, 6.52, 8.23], [-4.15, 8.34, 8.52], [-4.15, 10.78, 9.74], [-6.22, 7.72, 10.89], [-6.22, 10.08, 11.82], [-6.22, 11.85, 12.26], [-4.15, 6.81, 12.82], [-4.15, 9.31, 13.62], [-6.22, 6.35, 14.85], [-6.22, 8.85, 15.65], [-6.22, 10.58, 16.21], [-8.29, 5.54, 16.77], [-4.15, 8.04, 17.57], [-6.22, 5.08, 18.8], [-6.22, 7.58, 19.6], [-6.22, 9.32, 20.16], [-6.22, 11.05, 20.71], [-8.29, 6.77, 21.52], [-4.15, 10.59, 22.74], [-6.22, 6.31, 23.55], [-6.22, 8.05, 24.1], [-6.23, 9.82, 24.5], [-6.21, 12.17, 25.55], [-4.17, 9.14, 26.6], [-6.26, 4.83, 27.71], [-6.21, 6.63, 28.09], [-6.21, 8.42, 28.11], [-6.17, 10.67, 29.4], [0.0, 2.49, 7.05], [0.0, 4.72, 8.21], [0.0, 6.52, 8.23], [-8.29, 8.34, 8.52], [-8.29, 10.78, 9.74], [-0.0, 0.94, 10.89], [-0.0, 3.3, 11.82], [0.0, 5.07, 12.26], [-8.29, 6.81, 12.82], [-8.29, 9.31, 13.62], [-8.29, 13.13, 14.85], [-0.0, 2.06, 15.65], [-0.0, 3.8, 16.21], [-0.0, 5.54, 16.77], [-8.29, 8.04, 17.57], [-8.29, 11.86, 18.8], [-0.0, 0.8, 19.6], [0.0, 2.53, 20.16], [-0.0, 4.27, 20.71], [0.0, 6.77, 21.52], [-8.29, 10.59, 22.74], [-8.29, 13.09, 23.55], [0.0, 1.27, 24.1], [0.0, 3.04, 24.49], [-0.02, 5.36, 25.57], [-8.3, 9.13, 26.69], [-8.31, 11.49, 27.89], [-8.31, 13.3, 28.16], [0.0, 1.53, 28.09], [0.0, 3.71, 29.46], [-2.07, 9.27, 7.05], [-4.14, 4.72, 8.21], [-4.15, 6.52, 8.23], [-2.07, 1.56, 8.52], [-2.07, 4.0, 9.74], [-2.07, 7.72, 10.89], [-4.15, 3.3, 11.82], [-4.15, 5.07, 12.26], [-0.0, 6.81, 12.82], [-2.07, 2.53, 13.62], [-2.07, 6.35, 14.85], [-2.07, 8.85, 15.65], [-4.15, 3.8, 16.21], [-4.15, 5.54, 16.77], [0.0, 8.04, 17.57], [-2.07, 5.08, 18.8], [-2.07, 7.58, 19.6], [-2.07, 9.32, 20.16], [-4.15, 4.27, 20.71], [-4.15, 6.77, 21.52], [-2.07, 3.81, 22.74], [-2.07, 6.31, 23.55], [-2.07, 8.05, 24.1], [-4.15, 3.05, 24.46], [-4.13, 5.4, 25.51], [-2.04, 2.27, 26.6], [-2.02, 4.62, 27.73], [-2.06, 6.43, 28.03], [-2.11, 8.2, 27.83], [-4.18, 3.76, 29.19], [-1.16, 2.76, 46.71], [-9.07, 8.81, 46.28], [-6.68, 8.11, 45.59], [-0.71, 0.77, 45.06], [-2.22, 4.92, 44.6], [-4.17, 7.35, 44.56], [-6.42, 6.18, 43.81], [-9.02, 6.96, 43.39], [-0.64, 2.6, 43.11], [-2.21, 6.76, 42.69], [-4.45, 5.59, 41.93], [-6.4, 8.03, 41.91], [-8.94, 8.78, 41.45], [-1.93, 4.82, 40.92], [-0.57, 0.73, 40.22], [-8.51, 6.84, 39.78], [-5.29, 7.63, 38.5], [-2.86, 6.96, 38.06], [-0.47, 6.27, 37.36], [-4.86, 5.69, 36.84], [-7.4, 6.44, 36.36], [-9.33, 8.88, 36.34], [-1.22, 0.93, 35.6], [-2.79, 5.1, 35.18], [-4.78, 7.52, 34.9], [-7.38, 8.28, 34.47], [-9.62, 7.12, 33.69], [-1.22, 2.77, 33.68], [-2.73, 6.95, 33.25], [-7.14, 6.35, 32.62], [-4.79, 5.7, 32.02], [-2.25, 4.97, 31.61], [-0.12, 6.15, 46.71], [-8.03, 12.2, 46.28], [-5.65, 11.5, 45.59], [0.32, 4.17, 45.06], [-1.18, 8.31, 44.6], [-5.2, 3.96, 44.56], [-5.38, 9.57, 43.81], [-7.98, 10.35, 43.39], [0.39, 6.0, 43.11], [-3.24, 3.37, 42.69], [-3.42, 8.99, 41.93], [-5.37, 11.42, 41.91], [-7.9, 12.18, 41.45], [-0.89, 8.22, 40.92], [0.47, 4.12, 40.22], [-7.48, 10.23, 39.78], [-6.32, 4.24, 38.5], [-3.9, 3.57, 38.06], [-1.51, 2.88, 37.36], [-3.82, 9.08, 36.84], [-6.36, 9.83, 36.36], [-8.3, 12.27, 36.35], [-0.19, 4.32, 35.59], [-1.75, 8.49, 35.18], [-5.82, 4.13, 34.9], [-6.34, 11.68, 34.48], [-8.6, 10.51, 33.69], [-0.18, 6.18, 33.69], [-3.77, 3.53, 33.25], [-6.07, 9.74, 32.68], [-3.7, 9.07, 31.98], [-1.2, 8.31, 31.58]], "relaxed_positions_A": [[-6.22, 9.27, 7.05], [-6.22, 11.5, 8.21], [-8.29, 6.52, 8.23], [-4.15, 8.34, 8.52], [-4.15, 10.78, 9.74], [-6.22, 7.72, 10.89], [-6.22, 10.08, 11.82], [-6.22, 11.85, 12.26], [-4.15, 6.81, 12.82], [-4.15, 9.31, 13.62], [-6.22, 6.35, 14.85], [-6.22, 8.85, 15.65], [-6.22, 10.58, 16.21], [-8.29, 5.54, 16.77], [-4.15, 8.04, 17.57], [-6.22, 5.08, 18.8], [-6.22, 7.58, 19.6], [-6.22, 9.32, 20.16], [-6.22, 11.05, 20.71], [-8.29, 6.77, 21.52], [-4.15, 10.59, 22.74], [-6.22, 6.31, 23.55], [-6.22, 8.05, 24.1], [-6.22, 9.81, 24.53], [-6.22, 12.22, 25.55], [-4.18, 9.2, 26.61], [-6.25, 4.89, 27.7], [-6.2, 6.69, 28.1], [-6.19, 8.49, 28.16], [-6.18, 10.77, 29.42], [0.0, 2.49, 7.05], [0.0, 4.72, 8.21], [0.0, 6.52, 8.23], [-8.29, 8.34, 8.52], [-8.29, 10.78, 9.74], [-0.0, 0.94, 10.89], [-0.0, 3.3, 11.82], [0.0, 5.07, 12.26], [-8.29, 6.81, 12.82], [-8.29, 9.31, 13.62], [-8.29, 13.13, 14.85], [0.0, 2.06, 15.65], [0.0, 3.8, 16.21], [0.0, 5.54, 16.77], [-8.29, 8.04, 17.57], [-8.29, 11.86, 18.8], [0.0, 0.8, 19.6], [0.0, 2.53, 20.16], [0.0, 4.27, 20.71], [0.0, 6.77, 21.52], [-8.29, 10.59, 22.74], [-8.29, 13.09, 23.55], [0.0, 1.27, 24.1], [0.01, 3.03, 24.53], [-0.01, 5.4, 25.58], [-8.28, 9.16, 26.68], [-8.3, 11.52, 27.87], [-8.31, 13.34, 28.16], [0.01, 1.56, 28.1], [0.02, 3.74, 29.47], [-2.07, 9.27, 7.05], [-4.14, 4.72, 8.21], [-4.15, 6.52, 8.23], [-2.07, 1.56, 8.52], [-2.07, 4.0, 9.74], [-2.07, 7.72, 10.89], [-4.15, 3.3, 11.82], [-4.15, 5.07, 12.26], [0.0, 6.81, 12.82], [-2.07, 2.53, 13.62], [-2.07, 6.35, 14.85], [-2.07, 8.85, 15.65], [-4.15, 3.8, 16.21], [-4.15, 5.54, 16.77], [0.0, 8.04, 17.57], [-2.07, 5.08, 18.8], [-2.07, 7.58, 19.6], [-2.07, 9.32, 20.16], [-4.15, 4.27, 20.71], [-4.15, 6.77, 21.52], [-2.07, 3.81, 22.74], [-2.07, 6.31, 23.55], [-2.07, 8.05, 24.1], [-4.15, 3.04, 24.5], [-4.13, 5.45, 25.5], [-2.04, 2.31, 26.6], [-2.01, 4.68, 27.71], [-2.06, 6.49, 28.05], [-2.1, 8.27, 27.9], [-4.17, 3.84, 29.19], [-1.18, 2.78, 46.69], [-9.09, 8.83, 46.27], [-6.7, 8.13, 45.57], [-0.73, 0.8, 45.04], [-2.24, 4.94, 44.58], [-4.19, 7.38, 44.54], [-6.44, 6.2, 43.79], [-9.04, 6.98, 43.37], [-0.66, 2.63, 43.09], [-2.23, 6.79, 42.67], [-4.48, 5.62, 41.91], [-6.43, 8.06, 41.89], [-8.96, 8.81, 41.43], [-1.95, 4.85, 40.91], [-0.59, 0.75, 40.2], [-8.54, 6.87, 39.76], [-5.31, 7.65, 38.48], [-2.88, 6.99, 38.05], [-0.49, 6.29, 37.34], [-4.88, 5.71, 36.82], [-7.42, 6.46, 36.36], [-9.35, 8.9, 36.33], [-1.23, 0.95, 35.58], [-2.81, 5.12, 35.14], [-4.8, 7.54, 34.88], [-7.4, 8.3, 34.48], [-9.63, 7.13, 33.69], [-1.21, 2.79, 33.66], [-2.72, 6.96, 33.22], [-7.15, 6.38, 32.62], [-4.81, 5.72, 32.01], [-2.23, 4.98, 31.59], [-0.14, 6.17, 46.69], [-8.05, 12.22, 46.27], [-5.67, 11.53, 45.57], [0.3, 4.19, 45.04], [-1.2, 8.33, 44.58], [-5.22, 3.99, 44.54], [-5.4, 9.59, 43.79], [-8.0, 10.37, 43.37], [0.37, 6.02, 43.09], [-3.26, 3.4, 42.67], [-3.44, 9.01, 41.91], [-5.39, 11.45, 41.89], [-7.92, 12.2, 41.43], [-0.91, 8.24, 40.91], [0.45, 4.14, 40.2], [-7.5, 10.26, 39.76], [-6.35, 4.26, 38.48], [-3.92, 3.59, 38.05], [-1.53, 2.9, 37.34], [-3.84, 9.1, 36.82], [-6.39, 9.85, 36.36], [-8.32, 12.29, 36.34], [-0.2, 4.34, 35.57], [-1.77, 8.51, 35.14], [-5.83, 4.15, 34.88], [-6.35, 11.7, 34.48], [-8.61, 10.53, 33.69], [-0.17, 6.19, 33.67], [-3.76, 3.55, 33.22], [-6.08, 9.75, 32.67], [-3.71, 9.08, 31.96], [-1.21, 8.34, 31.55]], "largest_force_eV_per_A": 0.019}, "notes_on_the_results": {"warnings": ["The Fermi level has reached r²SCAN's own valence band, whose carriers hold it back, so the barriers are less sure. The edges are read just behind the relaxed atoms."]}, "run_times": ["structure search with the learned potential PET-MAD and D3 (154 atoms): 217 s on 16 vCPUs (AMD EPYC).", "r²SCAN+rVV10 potentials and edges of a bulk crystal in our DFT code (5 atoms): 5 s on 16 vCPUs (AMD EPYC).", "HSE06 band edges of a bulk crystal in our DFT code (5 atoms): 9 s on 16 vCPUs (Intel Xeon).", "r²SCAN+rVV10 relaxation of a slab in our DFT code, 3 runs (64 to 154 atoms): 63 to 998 s each on 16 vCPUs (AMD EPYC).", "r²SCAN+rVV10 single point of a slab in our DFT code (154 atoms): 538 s on 60 vCPUs (Intel Xeon).", "r²SCAN+rVV10 single point of a slab in our DFT code, 2 runs (64 to 90 atoms): 76 to 139 s each on 16 vCPUs (AMD EPYC)."]}